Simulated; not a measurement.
{"formula": "Y4SnSbTe2", "space_group": "P2/m", "property": "orbital make-up of the electronic states", "method": {"name": "r²SCAN+rVV10, with Löwdin's projections of the states", "program": "our DFT code", "known_error": "In our tests on 61 crystals, our DFT code and VASP agreed within 0.05 eV on a centre and 1 point on a share nine times in ten, but another choice of orbitals often changes a share by 10 to 60% of itself, and typically moves a centre by 0.1 eV, or by 0.3 for an early metal's d and 0.7 for a metal's p."}, "notes": ["Our DFT code projects the states on free atoms' orbitals, made orthogonal by Löwdin's method, and our own script averages over energy, so counts and shares are approximate.", "A shell's centre is the mean energy of the middle 80% of its filled states, over all its element's atoms, and its marks are the means around their 10% and 90% points. Its count includes its share of the bonds, so a formally empty shell has one too.", "Energies are from the Fermi level, and states are counted down to −17 eV. A shell may have gaps between its marks, so its centre is a mean and needn't be a level. Weight in a distant band can pull a mark far out, and the centre too.", "Densities of states are of both spins, and are converged to about 5%, except beside narrow peaks and in dips. Those at the Fermi level are averaged over about 0.1 eV, so beside a steep edge they take in its tail.", "The rest of the states lies in shells that aren't named, such as most elements' outer s, or in no orbital, as between the atoms. Most metals' empty p shells aren't projected on, so their neighbours' counts and shares take in part of that weight.", "The d shell of Y is wide enough to take in part of the neighbours' states, so its weight in the filled states and at the Fermi level can be too high.", "These states are calculated without spin–orbit coupling, which would split Sb 5p, Sn 5p and Te 5p."], "structure": {"cell": {"a": 7.575, "b": 4.37, "c": 7.579, "beta": 109.48}, "sites": [["Y", "2m", 0.2509, 0, 0.7633], ["Y", "2n", 0.2426, 0.5, 0.2363], ["Sn", "1a", 0, 0, 0], ["Sb", "1e", 0.5, 0.5, 0], ["Te", "1f", 0, 0.5, 0.5], ["Te", "1g", 0.5, 0, 0.5]], "relaxed_in": "r²SCAN+rVV10", "starting_structure": "a guess, made by putting other elements into a known structure and scaling its cell"}, "values": {"filled_shells": {"Y 4d": {"electrons_per_atom": 2.0, "centre_eV": -3.02, "lower_mark_eV": null, "upper_mark_eV": -0.8}, "Sn 5s": {"electrons_per_atom": 1.4, "centre_eV": -7.55, "lower_mark_eV": -7.8, "upper_mark_eV": -6.2}, "Sn 5p": {"electrons_per_atom": 3.3, "centre_eV": -1.87, "lower_mark_eV": -3.7, "upper_mark_eV": -1.1}, "Sb 5s": {"electrons_per_atom": 1.5, "centre_eV": -9.88, "lower_mark_eV": -10.1, "upper_mark_eV": -9.1}, "Sb 5p": {"electrons_per_atom": 3.9, "centre_eV": -2.93, "lower_mark_eV": -4.4, "upper_mark_eV": -1.9}, "Te 5s": {"electrons_per_atom": 1.6, "centre_eV": -12.55, "lower_mark_eV": -12.8, "upper_mark_eV": -12.1}, "Te 5p": {"electrons_per_atom": 4.6, "centre_eV": -4.22, "lower_mark_eV": -5.2, "upper_mark_eV": -2.9}}, "states_at_the_fermi_level_per_eV_per_atom": 0.25, "mean_states_per_eV_per_atom_in_ranges_from_the_fermi_level": {"−1.5 to 0 eV": 0.27, "−0.3 to 0 eV": 0.21, "0 to 0.3 eV": 0.35, "0 to 1.5 eV": 0.58}, "shares_at_the_fermi_level_percent": {"Y 4d": 81, "Te 5p": 5, "Sn 5p": 5, "Sb 5p": 3, "the rest": 5}, "states_at_the_fermi_level_per_eV_per_atom_of_its_element": {"Y 4d": 0.4, "Sn 5s": 0.002, "Sn 5p": 0.098, "Sb 5s": 0.002, "Sb 5p": 0.064, "Te 5s": 0.002, "Te 5p": 0.054}}, "ground_state": {"method": "r²SCAN+rVV10", "program": "our DFT code", "energy_above_hull_meV_per_atom": 1, "magnetic_order": "none"}, "notes_on_the_results": {"notes": ["Part of Y 4d lies far down, among the s bands, which pull its lower mark down to −8.0 eV, so that isn't given as a value.", "Within 1.5 eV of the Fermi level the density of states, per eV and atom and averaged over about 0.1 eV, is highest (0.99) at the upper end of that range. Within 1.5 eV of the Fermi level it is lowest (0.100) at −0.65 eV."]}, "run_times": {"this_property": ["Our DFT code, r²SCAN+rVV10 single point with density of states (8 atoms, 200 k-points, 1,215-point k-mesh for the density of states): 34 s on 16 vCPUs (AMD EPYC)."]}}